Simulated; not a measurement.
{"series": "Ordered monolayers: R = ethyl; bare AlN(10-10); 3.24 molecules per nm²", "what_changes": "the head", "about": "These values are gathered from the members' own records, and the series may have further members that aren't given here. A pair of members is compared in the methods that have both. The methods disagree on it if two put it in opposite orders, each by more than any stated margin, and it's otherwise too close to tell if one is within that margin. Signs are counted likewise. A percentage is null where the mean size is within the margin. Agreement between methods doesn't show that they're right.", "quantities": [{"quantity": "the energy of the equation, per molecule, in eV", "methods_and_checks": ["Plane-wave PAW DFT in VASP 6.6.1, at 0 K with no vibrations. rev-vdW-DF2 relaxed the structures, and r²SCAN+rVV10, optB88-vdW and BEEF-vdW are single points on those. These calculations missed our marks against measured monolayers, as their changes of work function are off by 69 to 87%, mostly too negative, and their energies are unchecked. A second, harder search of 55 random layers found a packing over 0.1 eV lower for 3 of them, by up to 0.3 eV (16%). It moved their changes of work function, which depend strongly on the packing, by about 0.14 eV (12%) on average, and by up to 1.6 eV."], "members": [{"member": "R–COOH → RCOO* + H*", "rev-vdW-DF2": -4.65, "r²SCAN+rVV10": -4.94, "optB88-vdW": -4.84, "BEEF-vdW": -4.43}, {"member": "R–PO(OH)₂ → RPO₃H* + H*", "note": "Protons moved as it relaxed. In each cell the molecules have given 2 to the face, where by the equation they give 1. The values are of the relaxed structure.", "rev-vdW-DF2": -6.7, "r²SCAN+rVV10": -7.13, "optB88-vdW": -6.95, "BEEF-vdW": -6.37}, {"member": "R–SH → RS* + H*", "rev-vdW-DF2": -3.14, "r²SCAN+rVV10": -3.31, "optB88-vdW": -3.23, "BEEF-vdW": -2.89}], "agreement": {"margin": 0.1, "all methods": {"on_each_member's_sign": {"agree": 3, "disagree": 0}, "on_each_pair's_order": {"agree": 3, "disagree": 0}}, "r²SCAN+rVV10 against rev-vdW-DF2": {"on_each_member's_sign": {"agree": 3, "disagree": 0}, "on_each_pair's_order": {"agree": 3, "disagree": 0}, "mean_difference": -0.297, "mean_absolute_difference_as_percent_of_the_mean_size": 6.1, "mean_absolute_difference_in_changes_between_members_as_percent_of_their_mean_size": 7.3}, "optB88-vdW against rev-vdW-DF2": {"on_each_member's_sign": {"agree": 3, "disagree": 0}, "on_each_pair's_order": {"agree": 3, "disagree": 0}, "mean_difference": -0.177, "mean_absolute_difference_as_percent_of_the_mean_size": 3.7, "mean_absolute_difference_in_changes_between_members_as_percent_of_their_mean_size": 4.5}, "BEEF-vdW against rev-vdW-DF2": {"on_each_member's_sign": {"agree": 3, "disagree": 0}, "on_each_pair's_order": {"agree": 3, "disagree": 0}, "mean_difference": 0.267, "mean_absolute_difference_as_percent_of_the_mean_size": 5.5, "mean_absolute_difference_in_changes_between_members_as_percent_of_their_mean_size": 3.1}}}, {"quantity": "the change of work function, in eV", "methods_and_checks": ["Plane-wave PAW DFT in VASP 6.6.1, at 0 K with no vibrations. rev-vdW-DF2 relaxed the structures, and r²SCAN+rVV10, optB88-vdW and BEEF-vdW are single points on those. These calculations missed our marks against measured monolayers, as their changes of work function are off by 69 to 87%, mostly too negative, and their energies are unchecked. A second, harder search of 55 random layers found a packing over 0.1 eV lower for 3 of them, by up to 0.3 eV (16%). It moved their changes of work function, which depend strongly on the packing, by about 0.14 eV (12%) on average, and by up to 1.6 eV."], "members": [{"member": "R–COOH → RCOO* + H*", "rev-vdW-DF2": -1.87, "r²SCAN+rVV10": -1.88, "optB88-vdW": -1.87, "BEEF-vdW": -1.77}, {"member": "R–PO(OH)₂ → RPO₃H* + H*", "note": "Protons moved as it relaxed. In each cell the molecules have given 2 to the face, where by the equation they give 1. The values are of the relaxed structure.", "rev-vdW-DF2": 0.68, "r²SCAN+rVV10": 0.8, "optB88-vdW": 0.7, "BEEF-vdW": 0.89}, {"member": "R–SH → RS* + H*", "rev-vdW-DF2": -0.89, "r²SCAN+rVV10": -0.86, "optB88-vdW": -0.88, "BEEF-vdW": -0.78}], "agreement": {"margin": 0.3, "all methods": {"on_each_member's_sign": {"agree": 3, "disagree": 0}, "on_each_pair's_order": {"agree": 3, "disagree": 0}}, "r²SCAN+rVV10 against rev-vdW-DF2": {"on_each_member's_sign": {"agree": 3, "disagree": 0}, "on_each_pair's_order": {"agree": 3, "disagree": 0}, "mean_difference": 0.0467, "mean_absolute_difference_as_percent_of_the_mean_size": 4.7, "mean_absolute_difference_in_changes_between_members_as_percent_of_their_mean_size": 5.1}, "optB88-vdW against rev-vdW-DF2": {"on_each_member's_sign": {"agree": 3, "disagree": 0}, "on_each_pair's_order": {"agree": 3, "disagree": 0}, "mean_difference": 0.01, "mean_absolute_difference_as_percent_of_the_mean_size": 0.9, "mean_absolute_difference_in_changes_between_members_as_percent_of_their_mean_size": 0.8}, "BEEF-vdW against rev-vdW-DF2": {"on_each_member's_sign": {"agree": 3, "disagree": 0}, "on_each_pair's_order": {"agree": 3, "disagree": 0}, "mean_difference": 0.14, "mean_absolute_difference_as_percent_of_the_mean_size": 12.2, "mean_absolute_difference_in_changes_between_members_as_percent_of_their_mean_size": 4.3}}}]}